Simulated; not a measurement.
{"formula": "Ag2Hf3OF12", "space_group": "R-3m", "property": "elastic stiffness", "method": {"name": "r²SCAN, from the stresses under strains of about 1% with the atoms relaxed, at 0 K", "program": "dft", "known_error": "In our tests of r²SCAN on semiconductors and insulators without moments, the bulk modulus was typically 6% from the measured one (167 crystals), and the shear modulus 4%, mostly too high (57)."}, "notes": ["The constants are the independent ones, in Voigt's notation, with x along a and y in the plane of a and b.", "The first three moduli are a polycrystal's, as Hill's means of Reuss's and Voigt's bounds, and they give the sound speeds and the Debye temperature. The hydrostatic bulk modulus is a single crystal's, in the limit of zero pressure. The minimum conductivity is Cahill's estimate of what vibrations alone would carry in the same solid fully disordered, at high temperature, and isn't the crystal's.", "An elastically stable crystal can still have unstable vibrations.", "The values leave out spin–orbit coupling.", "The remaining notes are on the crystal's structure and ground state.", "r²SCAN puts Cu's and Ag's filled d levels too high, so such a compound's gap is typically 1 to 2 eV too narrow, and can close."], "structure": {"cell": {"a": 7.605, "c": 27.001}, "sites": [["Ag", "3a", 0, 0, 0], ["Ag", "3b", 0, 0, 0.5], ["Ag", "6c", 0, 0, 0.134], ["Hf", "18h", 0.1515, 0.8485, 0.2671], ["O", "6c", 0, 0, 0.2833], ["F", "18f", 0.347, 0, 0], ["F", "18h", 0.1119, 0.8881, 0.5877], ["F", "18h", 0.1433, 0.8567, 0.194], ["F", "18h", 0.1606, 0.8394, 0.9185]], "relaxed_in": "r²SCAN", "starting_structure": "a guess, made by putting other elements into another crystal's structure, and relaxing or resizing it with learned potentials"}, "values": {"bulk_modulus_GPa": 84.7, "shear_modulus_GPa": 39.2, "young_modulus_GPa": 102, "poisson_ratio": 0.3, "elastically_stable": true, "elastic_constants_GPa": {"C11": 200, "C12": 88.7, "C13": 45.1, "C33": 88.6, "C44": 26.5, "C14": -2.9}, "density_g_per_cm3": 7.33, "hydrostatic_bulk_modulus_GPa": 75.4, "bulk_modulus_bounds_GPa": [75.4, 94.0], "shear_modulus_bounds_GPa": [36.1, 42.4], "universal_anisotropy_index": 1.1, "bulk_over_shear_modulus": 2.16, "young_moduli_along_x_y_z_GPa": [152, 152, 74.5], "linear_compressibilities_along_x_y_z_per_TPa": [2.02, 2.02, 9.23], "longitudinal_sound_speed_km_per_s": 4.32, "transverse_sound_speed_km_per_s": 2.31, "mean_sound_speed_km_per_s": 2.58, "debye_temperature_K": 331, "minimum_lattice_thermal_conductivity_W_per_m_K": 0.92}, "ground_state": {"method": "r²SCAN", "program": "dft", "energy_above_hull_meV_per_atom": 0, "magnetic_order": "none"}, "run_times": {"this_property": ["r²SCAN relaxation in a fixed cell for the elastic constants, 5 runs (36 atoms, 50 k-points): from 9 s (1 step) to 65 s (5 steps) on 16 vCPUs, summing to 3.3 min."]}}